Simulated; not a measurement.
{"reaction": "Mo(NH2)3Cl2 + NH3 → Mo(NH2)4Cl + HCl", "what": "Protolysis in the gas: the NH2 of NH3 takes the place of Cl on Mo, and that leaves with its H.", "about": "One reaction of two uncharged molecules in the gas. The first is a precursor for atomic layer or chemical vapour deposition, a fragment of one or the product of its earlier exchanges, and the other a co-reactant, etchant, by-product or radical that it may meet. Such reactions run where doses overlap, and are only analogues of those on a surface. The reaction was listed by rule, so the same pair may react faster in another way, and its molecules may never have been made. Each is taken as a monomer, though some, such as BH3 and many of Al's, dimerise. Formulas show which atoms are joined, and no multiple bonds.", "method": {"program": "PySCF 2.15.1, in Gaussian basis sets with density fitting. Elements beyond Kr have scalar-relativistic core potentials, and lighter ones no relativity.", "search": "The learned potential OrbMol-v2 searched each molecule's shapes, conformers and spins. It sought the path from random guesses with the bonds half made, and by drawing the free molecules together, and followed each saddle down on both sides. Isomers of one complex are taken to interconvert freely.", "structures": "The lowest few forms of each molecule and the lowest path's saddles were relaxed in ωB97X-D3(BJ), in def2-TZVP with def2-SVP on C and H. So were that path's intermediates, and the reactants' complex and the deepest one where the potential binds them by over 34 kJ/mol, in one whole spin. That functional also gave the harmonic vibrations (by finite differences), the dipoles, the Mayer bond orders and the Hirshfeld charges, whose free atoms are spherical, spin-restricted Hartree–Fock ones.", "energies": "Single points on those structures in def2-TZVPD, with no counterpoise correction. ωB97M-V is the main method, and each molecule has the spin that is lowest in it. Open shells are unrestricted, and so is a singlet saddle, pair's complex or molecule with a partly filled d shell, where ωB97X-D3(BJ) finds that lower. Those states were tested for stability only in that functional, from which the others start. The d⁰ molecules of Cr, Ru and Os were tested too, unless a doubt says otherwise, but are taken as open shells only where all four functionals prefer that by 8 kJ/mol or more, since exact exchange favours it. Other singlet molecules are restricted and untested. r²SCAN has no exact exchange, and usually puts barriers too low. Spin–orbit coupling is left out, but for the levels of free O, OH and halogen atoms, which are from separate first-order PBE0 runs in our DFT code.", "CCSD(T)": "On restricted Hartree–Fock orbitals with a frozen core, in def2-TZVPP, plus MP2's change on going to def2-QZVPP. It isn't extrapolated to a complete basis. Transition metals' outer s and p shells, and the d shells of Ga to Br and In to I, are correlated in these valence bases with no counterpoise correction, which overbinds their saddles and complexes (by up to 26 kJ/mol, or 39%, in a few tests in MP2).", "thermal_terms": "Ideal gases at 1 bar, of rigid rotors with unscaled harmonic vibrations, each in one conformer. The entropy of modes under about 100 cm⁻¹ is damped by Grimme's formula. All the methods share these terms.", "rates": "Transition-state theory from the free reactants over each saddle, with Eckart's tunnelling. That is in series with their meeting, as hard spheres 5 Å across, and with the products' parting, by detailed balance with such a meeting (or for a single product, with its falling apart at kT/h). They're forward rates, in the limit of high pressure, with any complex in a steady state. An error of 10 kJ/mol changes one eightfold at 300 °C. The shared entropies' error can be tenfold too, and isn't in the spread."}, "known_errors": ["Against measurements on small molecules, ωB97M-V missed three of our five marks. Its reaction enthalpies are off by 7 kJ/mol on average (8%) in 27 cases with no transition metal, which passed, and by 20 (24%) in 14 with one, which missed. Its 16 rates of abstraction are off threefold on average, which passed. Its 12 other rates are off twentyfold, and their changes between like cases by 106%, which missed. The worst are its only two of transition metals: Ti(NMe2)4 with NH3 is ten million times too slow, for no known reason, and Fe(CO)4 with H2, which changes spin, 20,000 times too fast. Its 20 activation energies are off by 7 kJ/mol (42%), which missed. In that order CCSD(T), which lacks that Ti case, is off by 6%, 16%, elevenfold, eightfold and 21%. Four more cases have no calculated rate. Nearly all the rates are of silanes and germanes, and none is of Mo, W, Ru, Rh or Ir, nor of an exchange between centres, a silylation, an addition to an oxo or a transfer of O.", "In 47 random cases with a rate, most of them small, a separate search from other random starts gave one over ten times higher in 1 (2%), by 300,000 times, and over ten times lower in 2.", "DFT refines only the potential's lowest saddle for a stage, unless that fails. "], "molecules": {"Mo(NH2)3Cl2": {"spin": "doublet", "reacting_bonds": ["Mo–Cl 2.34 Å, order 1.01"], "charges_e": ["Mo +0.75"], "dipole_D": 1.86, "symmetry_number": 2}, "NH3": {"spin": "singlet", "reacting_bonds": ["H–N 1.01 Å, order 1.00"], "dipole_D": 1.7, "symmetry_number": 3}, "Mo(NH2)4Cl": {"spin": "doublet", "reacting_bonds": ["Mo–N 1.93 Å, order 1.16"], "charges_e": ["Mo +0.79"], "dipole_D": 5.19, "symmetry_number": 1}, "HCl": {"spin": "singlet", "reacting_bonds": ["H–Cl 1.28 Å, order 0.99"], "dipole_D": 1.26, "symmetry_number": 1}}, "reaction_enthalpy_at_298_K_kJ_mol": {"ωB97M-V": 73.7, "PW6B95-D3(BJ)": 80.2, "PBE0-D3(BJ)": 79.1, "r²SCAN-D4": 78.8, "CCSD(T)": 72.9, "range": "7.3 kJ/mol, 9% of their mean size", "signs": "agree"}, "of_which_zero_point_kJ_mol": -13.1, "reaction_entropy_at_298_K_J_mol_K": 13.5, "ωB97M-V_reaction_free_energy_at_1_bar_kJ_mol": {"100 °C": 68.5, "200 °C": 66.8, "300 °C": 64.8, "400 °C": 62.5}, "paths": [{"whole_spin": "doublet", "tries": 200, "path": "The lowest that one search found. A lower one may exist.", "another_search": "Those tries were in two searches, of which the other gave a fall through the same pass as a saddle here, and so only a ceiling on this rate.", "stages": [{"imaginary_mode_cm-1": "111i", "enthalpy_over_the_free_reactants_at_298_K_kJ_mol": {"ωB97M-V": 23.1, "PW6B95-D3(BJ)": 25.3, "PBE0-D3(BJ)": 17.5, "r²SCAN-D4": 20.2, "CCSD(T)": 24.3, "range": "7.8 kJ/mol, 35% of their mean size", "signs": "agree"}, "of_which_zero_point_kJ_mol": 7.8, "entropy_at_298_K_J_mol_K": -147.5, "parting": ["Mo–Cl 3.34 Å, order 0.25", "H–N 1.04 Å, order 0.87"], "forming": ["Mo–N 2.22 Å, order 0.58", "H–Cl 2.06 Å, order 0.21"], "charge_on_the_first_reactants_atoms_e": -0.18, "spin_on_them": 0.98, "structure_Å": "Mo 0.00 0.00 0.00; Cl -2.90 0.06 -1.67; Cl 1.26 -1.80 0.85; N 0.15 -0.01 -1.86; H -0.76 0.07 -2.33; H 0.99 0.14 -2.41; N -1.17 1.37 0.63; H -2.12 1.34 0.28; H -0.94 2.18 1.18; N 1.44 1.07 0.63; H 2.27 0.65 1.03; H 1.38 2.07 0.79; N -1.64 -1.36 0.63; H -1.98 -1.16 1.56; H -2.37 -1.13 -0.07; H -1.37 -2.34 0.58"}, {"imaginary_mode_cm-1": "344i", "enthalpy_over_the_free_reactants_at_298_K_kJ_mol": {"ωB97M-V": 44.0, "PW6B95-D3(BJ)": 48.0, "PBE0-D3(BJ)": 33.7, "r²SCAN-D4": 31.6, "CCSD(T)": 42.1, "range": "16.4 kJ/mol, 41% of their mean size", "signs": "agree"}, "of_which_zero_point_kJ_mol": -8.0, "entropy_at_298_K_J_mol_K": -134.5, "parting": ["Mo–Cl 3.78 Å, order 0.06", "H–N 1.46 Å, order 0.25"], "forming": ["Mo–N 2.03 Å, order 0.90", "H–Cl 1.44 Å, order 0.70"], "charge_on_the_first_reactants_atoms_e": -0.05, "spin_on_them": 0.99, "structure_Å": "Mo 0.00 0.00 0.00; Cl 1.91 -0.94 -1.08; Cl -1.40 -1.69 3.08; N -1.63 0.64 0.75; H -2.31 1.24 0.30; H -1.96 0.31 1.65; N 1.17 0.75 1.30; H 2.17 0.61 1.26; H 0.88 1.43 2.00; N -0.36 0.95 -1.62; H 0.30 0.92 -2.39; H -1.06 1.66 -1.75; N -0.62 -1.91 0.31; H 0.05 -2.62 0.03; H -0.92 -1.90 1.74; H -1.53 -2.15 -0.05"}], "lowest_complexes_found": [{"what": "the reactants' complex", "enthalpy_over_the_free_reactants_at_298_K_kJ_mol": {"ωB97M-V": -44.6, "PW6B95-D3(BJ)": -46.3, "PBE0-D3(BJ)": -47.7, "r²SCAN-D4": -50.1, "range": "5.5 kJ/mol, 12% of their mean size", "signs": "agree"}, "entropy_at_298_K_J_mol_K": -138.7, "parting": ["Mo–Cl 2.36 Å, order 0.96", "H–N 1.01 Å, order 0.96"], "forming": ["Mo–N 2.36 Å, order 0.38", "H–Cl 2.68 Å, order 0.00"], "charge_on_the_first_reactants_atoms_e": -0.18, "spin_on_them": 1.0}, {"what": "an intermediate that of the reacting bonds has only the old H–N and the new Mo–N", "enthalpy_over_the_free_reactants_at_298_K_kJ_mol": {"ωB97M-V": 10.1, "PW6B95-D3(BJ)": 15.0, "PBE0-D3(BJ)": 4.2, "r²SCAN-D4": 7.7, "range": "10.8 kJ/mol, 117% of their mean size", "signs": "agree"}, "entropy_at_298_K_J_mol_K": -139.7, "parting": ["Mo–Cl 3.70 Å, order 0.09", "H–N 1.04 Å, order 0.88"], "forming": ["Mo–N 2.27 Å, order 0.50", "H–Cl 2.08 Å, order 0.22"], "charge_on_the_first_reactants_atoms_e": -0.16, "spin_on_them": 0.98}]}], "rates": {"°C": [100, 200, 300, 400], "log10_rate_constant_cm3_per_molecule_and_s": {"ωB97M-V": [-19.7, -18.2, -17.3, -16.6], "PW6B95-D3(BJ)": [-20.4, -18.7, -17.6, -16.9], "PBE0-D3(BJ)": [-19.8, -17.5, -16.4, -15.8], "r²SCAN-D4": [-19.7, -17.4, -16.3, -15.8], "CCSD(T)": [-19.5, -18.0, -17.1, -16.4], "range": [0.9, 1.3, 1.3, 1.1]}, "ωB97M-V_log10_chance_per_collision": [-10.5, -9.0, -8.1, -7.4], "ωB97M-V_limited_at_300_°C_by": "a saddle", "ωB97M-V_tunnelling_factor_at_the_highest_saddle": [1.0, 1.0, 1.0, 1.0]}, "run_times": ["search over shapes, conformers and spins, with the learned potential OrbMol-v2, 4 runs (2 to 14 atoms): 10 to 56 s each on 4 vCPUs (AMD EPYC).", "ωB97X-D3(BJ) relaxations and vibrations, and single points in four functionals, in PySCF, 2 runs (12 to 14 atoms): 1,841 to 2,566 s each on 8 vCPUs (AMD EPYC).", "ωB97X-D3(BJ) relaxations and vibrations, and single points in four functionals, in PySCF, 2 runs (2 to 4 atoms): 8 to 16 s each on 4 vCPUs (AMD EPYC).", "search for a reaction's path, with the learned potential OrbMol-v2, 2 runs (16 atoms): 363 to 449 s each on 16 vCPUs (AMD EPYC, Intel Xeon).", "ωB97X-D3(BJ) saddle search and vibrations, and single points in four functionals, in PySCF, 2 runs (16 atoms): 2,794 to 2,973 s each on 8 vCPUs (AMD EPYC).", "ωB97X-D3(BJ) relaxation of a complex, its vibrations, and single points in four functionals, in PySCF, 3 runs (16 atoms): 2,310 to 3,371 s each on 8 vCPUs (AMD EPYC).", "CCSD(T) in a triple-zeta basis, and MP2 in that and a quadruple-zeta one, in PySCF, 4 runs (12 to 16 atoms): 9,890 to 20,879 s each on 32 vCPUs (AMD EPYC, Intel Xeon).", "ωB97X-D3(BJ) single points along a path, in PySCF (16 atoms): 2,037 s on 8 vCPUs (AMD EPYC).", "CCSD(T) in a triple-zeta basis, and MP2 in that and a quadruple-zeta one, in PySCF, 2 runs (2 to 4 atoms): 4 to 8 s each on 4 vCPUs (AMD EPYC)."]}